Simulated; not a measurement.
{"formula": "Cs3AuI2", "space_group": "Immm", "property": "band gap", "method": {"name": "HSE06, without phonons or spin–orbit coupling, but for the values that name the coupling", "program": "dft", "known_error": "In our tests on 150 semiconductors to which it gave 1 to 4 eV, HSE06 missed the measured gap by 0.3 eV on average, and was up to about 1 eV too narrow in ionic ones."}, "notes": ["The change that spin–orbit coupling makes to the gap is from HSE06 made self-consistent with it.", "In our tests on 16 gaps under 4 eV, HSE06 with the coupling was 0.2 eV narrower than measured on average, and it can be 1 eV narrower in an ionic crystal.", "Coordinates of k are in the reciprocal axes of the conventional cell."], "values": {"band_gap_eV": 3.81, "gap_type": "indirect", "valence_top_at": "zone-boundary point k = (0.5, 0.5, 0)", "conduction_bottom_at": "zone-boundary point k = (0, 0.5, 0.5)", "least_direct_gap_eV": 3.95, "least_direct_gap_at": "zone-boundary point k = (0.5, 0.5, 0)", "band_gap_with_spin_orbit_eV": 3.76, "least_direct_gap_with_spin_orbit_eV": 3.88}, "structure": {"cell": {"a": 5.296, "b": 7.531, "c": 15.918}, "sites": [["Cs", "2a", 0, 0, 0], ["Cs", "4i", 0, 0, 0.345], ["Au", "2d", 0.5, 0, 0.5], ["I", "4j", 0.5, 0, 0.1711]], "relaxed_in": "r²SCAN+rVV10", "starting_structure": "a guess, made by putting other elements into a structure that a learned potential had relaxed, and scaling its cell"}, "ground_state": {"method": "r²SCAN+rVV10", "program": "dft", "energy_above_hull_meV_per_atom": 72, "band_gap_eV": 3.55, "band_gap_with_spin_orbit_eV": 3.48, "magnetic_order": "none"}, "run_times": {"this_property": ["HSE06 single point with band energies, 2 runs (6 atoms, 16 k-points): 8 s (bands at 5 k-points) and 9 s (bands at 1 k-point) on 16 vCPUs (Intel Xeon).", "HSE06+SOC single point with band energies (6 atoms, 16 k-points, bands at 1 k-point): 36 s on 16 vCPUs (Intel Xeon).", "Together these used 14 vCPU-minutes."]}}